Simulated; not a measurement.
{"series": "Adsorption of C2H4 on the Cl-ended (100) faces of Si and Ge", "what_changes": "the share of Ge", "about": "These values are gathered from the members' own records, and the series may have further members that aren't given here. A pair of members is compared in the methods that have both. The methods disagree on it if two put it in opposite orders, each by more than any stated margin, and it's otherwise too close to tell if one is within that margin. Signs are counted likewise. A percentage is null where the mean size is within the margin. Agreement between methods doesn't show that they're right.", "quantities": [{"quantity": "adsorption energy, in eV", "methods_and_checks": ["Plane-wave PAW DFT, with one adsorbate in a periodic slab's cell. A learned potential proposed the poses, r²SCAN+rVV10 relaxed the best, and the other functionals took its lowest structure, which they relaxed again on metals and left as it was elsewhere, so another form may be lower in them. Each value is for the lowest structure found in which the adsorbate stays whole, counted from the clean slab and the free adsorbate, and is negative for binding. A member that reacted in every start, or in effect in its lowest structure, is missing. Reactions weren't searched for and no barrier was calculated, so a member with no remark on a lower product may be only metastable too. Members can also differ in their cell, as each one's coverage shows, and unlike surfaces in their slab's thickness and in how fully they're ended."], "members": [{"member": "Si(100)-(2×1), with one Cl on each dimer atom", "note": "0.8 per nm²; no bond to the surface; the search also met a lower product of a reaction, at -0.65 eV in r²SCAN+rVV10; its class is unchecked against measurements", "r²SCAN+rVV10": -0.17, "rev-vdW-DF2": -0.14, "RPBE-D3": -0.17, "HSE06-D3": -0.18, "ωB97M-V": -0.18}, {"member": "Si₀.₅Ge₀.₅(100)-(2×1), with one Cl on each dimer atom", "note": "0.8 per nm²; no bond to the surface; the search also met a lower product of a reaction, at -0.75 eV in r²SCAN+rVV10; its class is unchecked against measurements", "r²SCAN+rVV10": -0.17, "rev-vdW-DF2": -0.15, "RPBE-D3": -0.17, "HSE06-D3": -0.18, "ωB97M-V": -0.18}, {"member": "Ge(100)-(2×1), with one Cl on each dimer atom", "note": "0.8 per nm²; no bond to the surface; the search also met a lower product of a reaction, at -0.82 eV in r²SCAN+rVV10; its class is unchecked against measurements", "r²SCAN+rVV10": -0.17, "rev-vdW-DF2": -0.14, "RPBE-D3": -0.17, "HSE06-D3": -0.18, "ωB97M-V": -0.17}], "agreement": {"margin": 0.05, "all methods": {"on_each_member's_sign": {"agree": 3, "disagree": 0}, "on_each_pair's_order": {"agree": 0, "disagree": 0, "too_close_to_tell": 3}}, "rev-vdW-DF2 against r²SCAN+rVV10": {"on_each_member's_sign": {"agree": 3, "disagree": 0}, "on_each_pair's_order": {"agree": 0, "disagree": 0, "too_close_to_tell": 3}, "mean_difference": 0.0267, "mean_absolute_difference_as_percent_of_the_mean_size": 15.7, "mean_absolute_difference_in_changes_between_members_as_percent_of_their_mean_size": null}, "RPBE-D3 against r²SCAN+rVV10": {"on_each_member's_sign": {"agree": 3, "disagree": 0}, "on_each_pair's_order": {"agree": 0, "disagree": 0, "too_close_to_tell": 3}, "mean_difference": 0.0, "mean_absolute_difference_as_percent_of_the_mean_size": 0.0, "mean_absolute_difference_in_changes_between_members_as_percent_of_their_mean_size": null}, "HSE06-D3 against r²SCAN+rVV10": {"on_each_member's_sign": {"agree": 3, "disagree": 0}, "on_each_pair's_order": {"agree": 0, "disagree": 0, "too_close_to_tell": 3}, "mean_difference": -0.01, "mean_absolute_difference_as_percent_of_the_mean_size": 5.9, "mean_absolute_difference_in_changes_between_members_as_percent_of_their_mean_size": null}, "ωB97M-V against r²SCAN+rVV10": {"on_each_member's_sign": {"agree": 3, "disagree": 0}, "on_each_pair's_order": {"agree": 0, "disagree": 0, "too_close_to_tell": 3}, "mean_difference": -0.00667, "mean_absolute_difference_as_percent_of_the_mean_size": 3.9, "mean_absolute_difference_in_changes_between_members_as_percent_of_their_mean_size": null}}}]}